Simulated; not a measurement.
{"series": "Sb clusters on Cu(100)", "what_changes": "the number of atoms", "about": "These values are gathered from the members' own records, and the series may have further members that aren't given here. A pair of members is compared in the methods that have both. The methods disagree on it if two put it in opposite orders, each by more than any stated margin, and it's otherwise too close to tell if one is within that margin. Signs are counted likewise. A percentage is null where the mean size is within the margin. Agreement between methods doesn't show that they're right.", "quantities": [{"quantity": "binding of the last atom, against a lone adatom, in eV", "methods_and_checks": ["Slab DFT in our DFT code, on the lowest flat and heaped clusters that a search with learned potentials and DFT found. Each semilocal method relaxed those, and any hybrid's or VASP's values are single points. A positive binding is a gain. One that breaks or much stretches a bond of the slab counts as reacted, and is used only where no other was found, or where most clusters react. A cluster is heaped if an atom sits on top of others, or stands over 1.2 Å above one and clearly further from the slab, so an upright one counts. Any other is called flat, and can be tilted, puckered or even three-dimensional. Either may be a saddle. This method missed our own marks against measurements. In r²SCAN+rVV10, dimers' binding on metals had a median error of 47% (0.09 eV; always guessing the measured median gives 34%), too strong in 6 of 14, with the right sign in 10 of 11 changes over 0.1 eV. Lone atoms' binding, nearly all on metals, had a median error of 26% (0.53 eV; always guessing the measured median gives 15%), too strong in 21 of 26, with the right sign in 48 of 62 changes over 0.1 eV. Whether the flat cluster of six is the lower gave the observed wetting in 50 of 59 pairs, and wrongly said 'wets' in 9 and 'does not wet' in 0, while guessing that metals alone are wetted gets 50. No nitride, silica or passivated face was among these. The search can miss a form's lowest cluster, and the slab, its mesh or a sheet's cell can be too small. A search of twice the effort from another seed, on 25 random pairs whose surface mostly stays intact, ended over 0.1 eV lower for 8 of 129 structures and as much higher for 1 (by at most 1.2 eV, or 11% of that one's binding against free atoms). It found 6 forms that the first hadn't, and missed 3. With a denser mesh (and a metal one layer thicker) or a wider sheet, the binding per atom of 12 clusters of four against free atoms moved by at most 0.09 eV (2%). Heaped less flat moved by at most 0.11 eV (10% of its mean size), but for one case whose new search missed the lowest heap, by 2.0 eV."], "members": [{"member": "2 atoms", "r²SCAN+rVV10": 0.12, "RPBE": 0.15, "PBEsol": 0.18}, {"member": "3 atoms", "r²SCAN+rVV10": -0.09, "PBEsol": -0.05}, {"member": "4 atoms", "r²SCAN+rVV10": 0.07, "PBEsol": 0.12}], "agreement": {"margin": 0.05, "all methods": {"on_each_member's_sign": {"agree": 2, "disagree": 0, "too_close_to_tell": 1}, "on_each_pair's_order": {"agree": 2, "disagree": 0, "too_close_to_tell": 1}}, "PBEsol against r²SCAN+rVV10": {"on_each_member's_sign": {"agree": 2, "disagree": 0, "too_close_to_tell": 1}, "on_each_pair's_order": {"agree": 2, "disagree": 0, "too_close_to_tell": 1}, "mean_difference": 0.05, "mean_absolute_difference_as_percent_of_the_mean_size": 53.6, "mean_absolute_difference_in_changes_between_members_as_percent_of_their_mean_size": 9.5}}}]}